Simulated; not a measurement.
{"formula": "Ba2WN3", "space_group": "P-1", "property": "infrared spectrum", "method": {"name": "r²SCAN, from the harmonic vibrations at Γ and the Born charges", "program": "dft", "known_error": "In our tests of r²SCAN on 200 measured infrared and Raman lines of 41 crystals, half of the frequencies were within 1.6% and nine in ten within 7%, soft ones worst, but no intensity was compared with a measurement."}, "notes": ["By symmetry, the optical modes are 18Ag, seen in Raman spectra alone; and 15Au, seen in infrared spectra alone.", "Only a few kinds of bond are examined in naming a mode's motion, so it may also stretch others.", "The lines are at their harmonic, transverse frequencies. Stability away from Γ wasn't calculated. Intensities are areas, averaged over directions and for a mole of the formula as it's written. A relative one has the largest as 100, and is null where symmetry forbids the line. Only the main shares of the kinetic energy are given.", "The values leave out spin–orbit coupling."], "values": {"infrared_active_lines": 15, "strongest_line_cm-1": 750, "its_intensity_km_per_mol": 1853, "total_intensity_km_per_mol": 4656, "highest_polar_longitudinal_frequency_cm-1": 882, "lines": [{"frequency_cm-1": 67, "symmetry": "Ag", "relative_intensity": null, "raman_active": true, "kinetic_energy": "Ba 85%"}, {"frequency_cm-1": 73, "symmetry": "Au", "relative_intensity": 2, "raman_active": false, "kinetic_energy": "Ba 83%"}, {"frequency_cm-1": 75, "symmetry": "Ag", "relative_intensity": null, "raman_active": true, "kinetic_energy": "Ba 86%"}, {"frequency_cm-1": 84, "symmetry": "Ag", "relative_intensity": null, "raman_active": true, "kinetic_energy": "Ba 94%"}, {"frequency_cm-1": 88, "symmetry": "Au", "relative_intensity": 5, "raman_active": false, "kinetic_energy": "Ba 80%, W 16%"}, {"frequency_cm-1": 100, "symmetry": "Au", "relative_intensity": 6, "raman_active": false, "kinetic_energy": "Ba 72%, W 23%"}, {"frequency_cm-1": 101, "symmetry": "Ag", "relative_intensity": null, "raman_active": true, "kinetic_energy": "Ba 93%"}, {"frequency_cm-1": 112, "symmetry": "Ag", "relative_intensity": null, "raman_active": true, "kinetic_energy": "Ba 72%, W 22%"}, {"frequency_cm-1": 116, "symmetry": "Ag", "relative_intensity": null, "raman_active": true, "kinetic_energy": "Ba 61%, W 23%, N 16%"}, {"frequency_cm-1": 117, "symmetry": "Au", "relative_intensity": 13, "raman_active": false, "kinetic_energy": "Ba 51%, W 38%"}, {"frequency_cm-1": 122, "symmetry": "Au", "relative_intensity": 10, "raman_active": false, "kinetic_energy": "Ba 63%, W 28%"}, {"frequency_cm-1": 125, "symmetry": "Ag", "relative_intensity": null, "raman_active": true, "kinetic_energy": "Ba 65%, W 27%"}, {"frequency_cm-1": 127, "symmetry": "Au", "relative_intensity": 6, "raman_active": false, "kinetic_energy": "Ba 79%, W 16%"}, {"frequency_cm-1": 140, "symmetry": "Ag", "relative_intensity": null, "raman_active": true, "kinetic_energy": "W 58%, Ba 28%", "motion": "turns W₂N₆ groups"}, {"frequency_cm-1": 162, "symmetry": "Ag", "relative_intensity": null, "raman_active": true, "kinetic_energy": "N 84%", "motion": "turns W₂N₆ groups"}, {"frequency_cm-1": 185, "symmetry": "Ag", "relative_intensity": null, "raman_active": true, "kinetic_energy": "W 78%, N 20%", "motion": "bends W₂N₆ groups"}, {"frequency_cm-1": 199, "symmetry": "Au", "relative_intensity": 2, "raman_active": false, "kinetic_energy": "N 97%", "motion": "bends W₂N₆ groups"}, {"frequency_cm-1": 238, "symmetry": "Au", "relative_intensity": 0, "raman_active": false, "kinetic_energy": "N 95%", "motion": "bends W₂N₆ groups"}, {"frequency_cm-1": 243, "symmetry": "Au", "relative_intensity": 5, "raman_active": false, "kinetic_energy": "N 93%", "motion": "bends W₂N₆ groups"}, {"frequency_cm-1": 265, "symmetry": "Ag", "relative_intensity": null, "raman_active": true, "kinetic_energy": "N 89%", "motion": "bends W₂N₆ groups"}, {"frequency_cm-1": 292, "symmetry": "Ag", "relative_intensity": null, "raman_active": true, "kinetic_energy": "N 86%", "motion": "bends W₂N₆ groups"}, {"frequency_cm-1": 320, "symmetry": "Au", "relative_intensity": 6, "raman_active": false, "kinetic_energy": "N 93%", "motion": "bends W₂N₆ groups"}, {"frequency_cm-1": 344, "symmetry": "Au", "relative_intensity": 11, "raman_active": false, "kinetic_energy": "N 88%", "motion": "stretches W–N"}, {"frequency_cm-1": 364, "symmetry": "Ag", "relative_intensity": null, "raman_active": true, "kinetic_energy": "N 92%", "motion": "bends W₂N₆ groups"}, {"frequency_cm-1": 379, "symmetry": "Au", "relative_intensity": 6, "raman_active": false, "kinetic_energy": "N 93%", "motion": "bends W₂N₆ groups"}, {"frequency_cm-1": 384, "symmetry": "Ag", "relative_intensity": null, "raman_active": true, "kinetic_energy": "N 96%", "motion": "bends W₂N₆ groups"}, {"frequency_cm-1": 519, "symmetry": "Ag", "relative_intensity": null, "raman_active": true, "kinetic_energy": "N 94%", "motion": "stretches W–N antisymmetrically"}, {"frequency_cm-1": 663, "symmetry": "Ag", "relative_intensity": null, "raman_active": true, "kinetic_energy": "N 95%", "motion": "stretches W–N symmetrically"}, {"frequency_cm-1": 683, "symmetry": "Au", "relative_intensity": 24, "raman_active": false, "kinetic_energy": "N 90%", "motion": "stretches W–N"}, {"frequency_cm-1": 745, "symmetry": "Ag", "relative_intensity": null, "raman_active": true, "kinetic_energy": "N 90%", "motion": "stretches W–N antisymmetrically"}, {"frequency_cm-1": 750, "symmetry": "Au", "relative_intensity": 100, "raman_active": false, "kinetic_energy": "N 91%", "motion": "stretches W–N antisymmetrically"}, {"frequency_cm-1": 844, "symmetry": "Au", "relative_intensity": 55, "raman_active": false, "kinetic_energy": "N 97%", "motion": "stretches W–N symmetrically"}, {"frequency_cm-1": 876, "symmetry": "Ag", "relative_intensity": null, "raman_active": true, "kinetic_energy": "N 97%", "motion": "stretches W–N symmetrically"}]}, "structure": {"cell": {"a": 6.198, "b": 6.434, "c": 7.248, "alpha": 72.55, "beta": 68, "gamma": 63.55}, "sites": [["Ba", "2i", 0.0787, 0.192, 0.1799], ["Ba", "2i", 0.3423, 0.57, 0.292], ["W", "2i", 0.3552, 0.0601, 0.6888], ["N", "2i", 0.1132, 0.3509, 0.75], ["N", "2i", 0.3178, 0.915, 0.496], ["N", "2i", 0.4099, 0.8373, 0.9103]], "relaxed_in": "r²SCAN", "starting_structure": "a guess, made by putting other elements into a known structure and scaling its cell"}, "ground_state": {"method": "r²SCAN", "program": "dft", "energy_above_hull_meV_per_atom": 1, "magnetic_order": "none"}, "notes_on_the_results": {"notes": ["The Born charges, as means over directions and each element's atoms, are 2.92 for Ba, 0.79 for W and −2.21 for N. A line's dipole needn't follow from the mean Born charges, since their principal values run from 2.30 to 3.42 for Ba, from −0.95 to 2.85 for W and from −4.61 to −0.36 for N.", "The remaining notes are on the crystal's structure and ground state.", "At its size, the gap in r²SCAN is typically 20 to 40% too narrow, by our tests, and can be under half the real one."]}, "run_times": {"this_property": ["r²SCAN DFPT Γ-point phonons, permittivity and Born charges with their ground state (12 atoms, 100 k-points, further k-points of its own for the field's response): 93 s on 16 vCPUs (Intel Xeon)."]}}